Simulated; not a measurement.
{"series": "Single impacts of Ar at 50 eV on Si(100), at 75° from the normal, aimed at point 1 of an evenly scattered sequence", "what_changes": "the surface's ending or coverage, and with it the atoms at the aim", "about": "These values are gathered from the members' own records, and the series may have further members that aren't given here. A pair of members is compared in the methods that have both. The methods disagree on it if two put it in opposite orders, each by more than any stated margin, and it's otherwise too close to tell if one is within that margin. Signs are counted likewise. A percentage is null where the mean size is within the margin. Agreement between methods doesn't show that they're right.", "quantities": [{"quantity": "the share of its energy that the projectile takes away, in %", "methods_and_checks": ["Each value is from one trajectory of a neutral atom into a slab at rest, by Born–Oppenheimer dynamics in VASP in the functional that is named. It hasn't been checked against measurements. The periodic cells are small, which can change what leaves and the damage. Such cells were tested against much larger ones with Ar, on a learned potential. Where either cell lost an atom off its top, both lost as many in about 70%. The counts of broken bonds differed by 28% of their mean. Bonds are judged by distance."], "members": [{"member": "Si(100)-(2×1), with one Br on each dimer atom", "note": "In r²SCAN: The Ar is reflected, and keeps 47.32 eV (94.6% of its energy). Nothing else leaves within 188 fs. No bond is left broken or new.", "r²SCAN": 94.6}, {"member": "Si(100)-(2×1), with one Cl on each dimer atom", "note": "In r²SCAN: The Ar is reflected, and keeps 41.29 eV (82.6% of its energy). Nothing else leaves within 430 fs. No bond is left broken or new.", "r²SCAN": 82.6}, {"member": "Si(100)-(2×1), with one F on each dimer atom", "note": "In r²SCAN: The Ar is reflected, and keeps 22.31 eV (44.6% of its energy). Knocked clear, but skimming along the surface, with its fate open: SiF. Once relaxed, atoms of the slab that have moved by over 1 Å: 2 F (the deepest began 1.5 Å above the host's top). The furthest move is 10.63 Å. Bonds between its remaining atoms that are broken: 1 Si–F and 1 Si–Si. New ones: 2 Si–F (1.77 Å). Its own record lists a doubt.", "r²SCAN": 44.6}, {"member": "Si(100)-(2×1), with one H on each dimer atom", "note": "In r²SCAN: The Ar is reflected, and keeps 35.86 eV (71.7% of its energy). Nothing else leaves within 349 fs. Once relaxed, atoms of the slab that have moved by over 1 Å: 1 H (it began 1.4 Å above the host's top). The furthest move is 13.22 Å. Bonds between its remaining atoms that are broken: 1 Si–Si and 1 Si–H. New ones: 2 Si–H (1.57 to 1.58 Å).", "r²SCAN": 71.7}, {"member": "bare Si(100), with buckled dimers (p(2×2))", "note": "In r²SCAN: The Ar is reflected, and keeps 43.87 eV (87.7% of its energy). Nothing else leaves within 198 fs. Once relaxed, the slab's remaining atoms are within 0.9 Å of their places, and no bond between them is broken or new.", "r²SCAN": 87.7}, {"member": "bare Si(100), with buckled dimers (p(2×2)), after adding 13.5 F per nm²", "note": "In r²SCAN: The Ar is reflected, and keeps 45.16 eV (90.3% of its energy). Nothing else leaves within 212 fs. No bond is left broken or new.", "r²SCAN": 90.3}]}, {"quantity": "the projectile's greatest depth beneath the top layer of Si atoms, in Å", "methods_and_checks": ["Each value is from one trajectory of a neutral atom into a slab at rest, by Born–Oppenheimer dynamics in VASP in the functional that is named. It hasn't been checked against measurements. That layer's height is the one above which the slab at rest has about one such atom per 30 Å²."], "members": [{"member": "Si(100)-(2×1), with one Br on each dimer atom", "note": "Its highest Si, which is bonded to 3 Si and 1 Br, lies 0.0 Å above that layer, and its highest atom of any kind 2.1 Å.", "r²SCAN": -3.8}, {"member": "Si(100)-(2×1), with one Cl on each dimer atom", "note": "Its highest Si, which is bonded to 3 Si and 1 Cl, lies 0.0 Å above that layer, and its highest atom of any kind 1.9 Å.", "r²SCAN": -3.4}, {"member": "Si(100)-(2×1), with one F on each dimer atom", "note": "Its highest Si, which is bonded to 3 Si and 1 F, lies 0.0 Å above that layer, and its highest atom of any kind 1.5 Å. Its own record lists a doubt.", "r²SCAN": -2.5}, {"member": "Si(100)-(2×1), with one H on each dimer atom", "note": "Its highest Si, which is bonded to 3 Si and 1 H, lies 0.0 Å above that layer, and its highest atom of any kind 1.4 Å.", "r²SCAN": -1.79}, {"member": "bare Si(100), with buckled dimers (p(2×2))", "note": "Its highest Si, which is bonded to 3 Si, lies 0.0 Å above that layer, and its highest atom of any kind 0.0 Å.", "r²SCAN": -1.38}, {"member": "bare Si(100), with buckled dimers (p(2×2)), after adding 13.5 F per nm²", "note": "Its highest Si, which is bonded to 2 Si and 2 F, lies 0.2 Å above that layer, and its highest atom of any kind 1.2 Å.", "r²SCAN": -2.63}]}, {"quantity": "the greatest kinetic energy of any of the slab's atoms, in eV", "methods_and_checks": ["Each value is from one trajectory of a neutral atom into a slab at rest, by Born–Oppenheimer dynamics in VASP in the functional that is named. It hasn't been checked against measurements."], "members": [{"member": "Si(100)-(2×1), with one Br on each dimer atom", "r²SCAN": 1.13}, {"member": "Si(100)-(2×1), with one Cl on each dimer atom", "r²SCAN": 3.17}, {"member": "Si(100)-(2×1), with one F on each dimer atom", "note": "Its own record lists a doubt.", "r²SCAN": 20.49}, {"member": "Si(100)-(2×1), with one H on each dimer atom", "r²SCAN": 2.83}, {"member": "bare Si(100), with buckled dimers (p(2×2))", "r²SCAN": 3.11}, {"member": "bare Si(100), with buckled dimers (p(2×2)), after adding 13.5 F per nm²", "r²SCAN": 3.55}]}, {"quantity": "the potential energy at the step with the greatest force on the projectile, in eV", "methods_and_checks": ["Single points in VASP on structures from one r²SCAN trajectory for each member, counted from the slab at rest and the projectile far away. All the methods share those structures, and what an impact leaves is partly chance, so their agreement doesn't make a jump between members a trend. No such energy has been checked against a measurement."], "members": [{"member": "Si(100)-(2×1), with one Br on each dimer atom", "r²SCAN": 4.67, "r²SCAN+rVV10": 4.56, "PBEsol": 4.2, "RPBE": 4.96}, {"member": "Si(100)-(2×1), with one Cl on each dimer atom", "r²SCAN": 6.02, "r²SCAN+rVV10": 5.92, "PBEsol": 5.51, "RPBE": 6.19, "HSE06": 5.98}, {"member": "Si(100)-(2×1), with one F on each dimer atom", "note": "Its own record lists a doubt.", "r²SCAN": 13.64, "r²SCAN+rVV10": 13.52, "PBEsol": 12.91, "RPBE": 13.84, "HSE06": 13.71}, {"member": "Si(100)-(2×1), with one H on each dimer atom", "r²SCAN": 8.68, "r²SCAN+rVV10": 8.5, "PBEsol": 7.48, "RPBE": 8.83}, {"member": "bare Si(100), with buckled dimers (p(2×2))", "r²SCAN": 4.23, "r²SCAN+rVV10": 4.11, "PBEsol": 3.82, "RPBE": 4.54}, {"member": "bare Si(100), with buckled dimers (p(2×2)), after adding 13.5 F per nm²", "r²SCAN": 4.16, "r²SCAN+rVV10": 4.06, "PBEsol": 3.92, "RPBE": 4.48, "HSE06": 4.17}], "agreement": {"margin": 0.2, "all methods": {"on_each_member's_sign": {"agree": 6, "disagree": 0}, "on_each_pair's_order": {"agree": 14, "disagree": 0, "too_close_to_tell": 1}}, "r²SCAN+rVV10 against r²SCAN": {"on_each_member's_sign": {"agree": 6, "disagree": 0}, "on_each_pair's_order": {"agree": 14, "disagree": 0, "too_close_to_tell": 1}, "mean_difference": -0.122, "mean_absolute_difference_as_percent_of_the_mean_size": 1.8, "mean_absolute_difference_in_changes_between_members_as_percent_of_their_mean_size": 0.8}, "PBEsol against r²SCAN": {"on_each_member's_sign": {"agree": 6, "disagree": 0}, "on_each_pair's_order": {"agree": 14, "disagree": 0, "too_close_to_tell": 1}, "mean_difference": -0.593, "mean_absolute_difference_as_percent_of_the_mean_size": 8.6, "mean_absolute_difference_in_changes_between_members_as_percent_of_their_mean_size": 9.3}, "RPBE against r²SCAN": {"on_each_member's_sign": {"agree": 6, "disagree": 0}, "on_each_pair's_order": {"agree": 14, "disagree": 0, "too_close_to_tell": 1}, "mean_difference": 0.24, "mean_absolute_difference_as_percent_of_the_mean_size": 3.5, "mean_absolute_difference_in_changes_between_members_as_percent_of_their_mean_size": 2.2}, "HSE06 against r²SCAN": {"on_each_member's_sign": {"agree": 3, "disagree": 0}, "on_each_pair's_order": {"agree": 3, "disagree": 0}, "mean_difference": 0.0133, "mean_absolute_difference_as_percent_of_the_mean_size": 0.5, "mean_absolute_difference_in_changes_between_members_as_percent_of_their_mean_size": 1.2}}}, {"quantity": "the lasting energy of the relaxed slab and of all that left it, in eV", "methods_and_checks": ["Single points in VASP on structures from one r²SCAN trajectory for each member, counted from the slab at rest and the projectile far away. All the methods share those structures, and what an impact leaves is partly chance, so their agreement doesn't make a jump between members a trend. No such energy has been checked against a measurement. The periodic cells are small, which can change what leaves and the damage. Such cells were tested against much larger ones with Ar, on a learned potential. Where either cell lost an atom off its top, both lost as many in about 70%. The counts of broken bonds differed by 28% of their mean. Bonds are judged by distance."], "members": [{"member": "Si(100)-(2×1), with one Br on each dimer atom", "note": "No bond is left broken or new."}, {"member": "Si(100)-(2×1), with one Cl on each dimer atom", "note": "No bond is left broken or new."}, {"member": "Si(100)-(2×1), with one F on each dimer atom", "note": "It's left out, since something that couldn't get away along the normal was taken out. Its own record lists a doubt."}, {"member": "Si(100)-(2×1), with one H on each dimer atom", "note": "One k-point couples the damage to its periodic images, so each method's value includes +0.01 eV, by which a shifted 2×2 mesh changes r²SCAN's on the same structures.", "r²SCAN": 2.81, "r²SCAN+rVV10": 2.8, "PBEsol": 2.54, "RPBE": 2.68}, {"member": "bare Si(100), with buckled dimers (p(2×2))", "note": "One k-point couples the damage to its periodic images, so each method's value includes +0.23 eV, by which a shifted 2×2 mesh changes r²SCAN's on the same structures.", "r²SCAN": 0.2, "r²SCAN+rVV10": 0.18, "PBEsol": 0.08, "RPBE": 0.36}, {"member": "bare Si(100), with buckled dimers (p(2×2)), after adding 13.5 F per nm²", "note": "No bond is left broken or new."}], "agreement": {"margin": 0.3, "all methods": {"on_each_member's_sign": {"agree": 1, "disagree": 0, "too_close_to_tell": 1}, "on_each_pair's_order": {"agree": 1, "disagree": 0}}, "r²SCAN+rVV10 against r²SCAN": {"on_each_member's_sign": {"agree": 1, "disagree": 0, "too_close_to_tell": 1}, "on_each_pair's_order": {"agree": 1, "disagree": 0}, "mean_difference": -0.015, "mean_absolute_difference_as_percent_of_the_mean_size": 1.0, "mean_absolute_difference_in_changes_between_members_as_percent_of_their_mean_size": 0.4}, "PBEsol against r²SCAN": {"on_each_member's_sign": {"agree": 1, "disagree": 0, "too_close_to_tell": 1}, "on_each_pair's_order": {"agree": 1, "disagree": 0}, "mean_difference": -0.195, "mean_absolute_difference_as_percent_of_the_mean_size": 13.0, "mean_absolute_difference_in_changes_between_members_as_percent_of_their_mean_size": 5.7}, "RPBE against r²SCAN": {"on_each_member's_sign": {"agree": 1, "disagree": 0, "too_close_to_tell": 1}, "on_each_pair's_order": {"agree": 1, "disagree": 0}, "mean_difference": 0.015, "mean_absolute_difference_as_percent_of_the_mean_size": 9.6, "mean_absolute_difference_in_changes_between_members_as_percent_of_their_mean_size": 11.1}}}]}